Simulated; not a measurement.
{"series": "On α-AlF₃(01-12) at its sixfold site, one Al atom takes one PMe₃ after another", "what_changes": "their number", "about": "These values are gathered from the members' own records, and the series may have further members that aren't given here. A pair of members is compared in the methods that have both. The methods disagree on it if two put it in opposite orders, each by more than any stated margin, and it's otherwise too close to tell if one is within that margin. Signs are counted likewise. A percentage is null where the mean size is within the margin. Agreement between methods doesn't show that they're right.", "quantities": [{"quantity": "the energy to take up the last ligand, in eV", "methods_and_checks": ["A model of a step in thermal atomic layer etching. Materials and reagents are varied systematically, so this pair needn't be a known or workable etch. Each value is the energy of its equation's right side less the left, so a large positive one is a very unfavourable step. What isn't in square brackets is a gas. Each gas is the one written molecule, though some would condense or form dimers, as those of Al and Ga do strongly. Plane-wave PAW DFT, with no zero-point terms. Learned potentials proposed the structures, r²SCAN+rVV10 converged them, and any other method is a single point on those. RPBE has no dispersion term, so can put a state that dispersion binds, as it does a large adsorbed molecule, far too high. This sort of step hasn't been checked against measurements on surfaces. With two or more ligands on the atom, one search alone can miss a far lower form. "], "members": [{"member": "1", "note": "[surface] + PMe₃ → [Al with 1 PMe₃]. With 1 PMe₃, 1 of the surface's own F has gone to a new site, and that state's energy includes this, on which the methods can differ much. PMe₃ is trimethylphosphine. By a learned potential, the surface with 1 PMe₃ on its Al atom is metastable by about 0.5 eV.", "r²SCAN+rVV10": -1.83, "HSE06-D3(BJ)": -1.81, "rev-vdW-DF2": -1.62, "RPBE": -0.69, "ωB97M-V": -1.73}, {"member": "2", "note": "[Al with 1 PMe₃] + PMe₃ → [Al with 2 PMe₃]. With 1 PMe₃, 1 of the surface's own F has gone to a new site, and that state's energy includes this, on which the methods can differ much. With 2 PMe₃, the Al atom has moved 3.3 Å from its site, and is already partly removed. In r²SCAN+rVV10 the last PMe₃'s uptake costs energy. Only forms that hold it on this Al atom were counted, so that state may be a forced one, whose energy includes the cost of opening the site, or a lower form was missed. The bonds that tie the atom to the surface fall from 5 to 3. PMe₃ is trimethylphosphine. By a learned potential, the surface with 2 PMe₃ on its Al atom is metastable by about 3.2 eV.", "r²SCAN+rVV10": 0.38, "HSE06-D3(BJ)": 0.18, "rev-vdW-DF2": 0.2, "RPBE": 0.25, "ωB97M-V": 0.4}], "agreement": {"margin": 0.03, "all methods but RPBE": {"on_each_member's_sign": {"agree": 2, "disagree": 0}, "on_each_pair's_order": {"agree": 1, "disagree": 0}}, "all methods": {"on_each_member's_sign": {"agree": 2, "disagree": 0}, "on_each_pair's_order": {"agree": 1, "disagree": 0}}, "HSE06-D3(BJ) against r²SCAN+rVV10": {"on_each_member's_sign": {"agree": 2, "disagree": 0}, "on_each_pair's_order": {"agree": 1, "disagree": 0}, "mean_difference": -0.09, "mean_absolute_difference_as_percent_of_the_mean_size": 10.0, "mean_absolute_difference_in_changes_between_members_as_percent_of_their_mean_size": 10.0}, "rev-vdW-DF2 against r²SCAN+rVV10": {"on_each_member's_sign": {"agree": 2, "disagree": 0}, "on_each_pair's_order": {"agree": 1, "disagree": 0}, "mean_difference": 0.015, "mean_absolute_difference_as_percent_of_the_mean_size": 17.6, "mean_absolute_difference_in_changes_between_members_as_percent_of_their_mean_size": 17.6}, "ωB97M-V against r²SCAN+rVV10": {"on_each_member's_sign": {"agree": 2, "disagree": 0}, "on_each_pair's_order": {"agree": 1, "disagree": 0}, "mean_difference": 0.06, "mean_absolute_difference_as_percent_of_the_mean_size": 5.4, "mean_absolute_difference_in_changes_between_members_as_percent_of_their_mean_size": 3.6}, "RPBE against r²SCAN+rVV10": {"on_each_member's_sign": {"agree": 2, "disagree": 0}, "on_each_pair's_order": {"agree": 1, "disagree": 0}, "mean_difference": 0.505, "mean_absolute_difference_as_percent_of_the_mean_size": 57.5, "mean_absolute_difference_in_changes_between_members_as_percent_of_their_mean_size": 57.5}}}, {"quantity": "the energy for the atom to leave with its ligands, in eV", "methods_and_checks": ["A model of a step in thermal atomic layer etching. Materials and reagents are varied systematically, so this pair needn't be a known or workable etch. Each value is the energy of its equation's right side less the left, so a large positive one is a very unfavourable step. What isn't in square brackets is a gas. Each gas is the one written molecule, though some would condense or form dimers, as those of Al and Ga do strongly. Plane-wave PAW DFT, with no zero-point terms. Learned potentials proposed the structures, r²SCAN+rVV10 converged them, and any other method is a single point on those. RPBE has no dispersion term, so can put a state that dispersion binds, as it does a large adsorbed molecule, far too high. This sort of step hasn't been checked against measurements on surfaces. With two or more ligands on the atom, one search alone can miss a far lower form. "], "members": [{"member": "1", "note": "[Al with 1 PMe₃] → [vacancy] + AlF₃(PMe₃). With 1 PMe₃, 1 of the surface's own F has gone to a new site, and that state's energy includes this, on which the methods can differ much. By a learned potential, the surface with 1 PMe₃ on its Al atom is metastable by about 0.5 eV. In r²SCAN+rVV10 the vacancy can heal by 0.8 eV.", "r²SCAN+rVV10": 5.91, "HSE06-D3(BJ)": 5.44, "rev-vdW-DF2": 4.93, "RPBE": 2.7, "ωB97M-V": 5.72}, {"member": "2", "note": "[Al with 2 PMe₃] → [vacancy] + AlF₃(PMe₃)₂. With 2 PMe₃, the Al atom has moved 3.3 Å from its site, and is already partly removed. In r²SCAN+rVV10 the last PMe₃'s uptake costs energy. Only forms that hold it on this Al atom were counted, so that state may be a forced one, whose energy includes the cost of opening the site, or a lower form was missed. The bonds that tie the atom to the surface fall from 5 to 3. By a learned potential, the surface with 2 PMe₃ on its Al atom is metastable by about 3.2 eV. In r²SCAN+rVV10 the vacancy can heal by 0.8 eV.", "r²SCAN+rVV10": 4.88, "HSE06-D3(BJ)": 4.63, "rev-vdW-DF2": 4.17, "RPBE": 2.16, "ωB97M-V": 4.73}], "agreement": {"margin": 0.03, "all methods but RPBE": {"on_each_member's_sign": {"agree": 2, "disagree": 0}, "on_each_pair's_order": {"agree": 1, "disagree": 0}}, "all methods": {"on_each_member's_sign": {"agree": 2, "disagree": 0}, "on_each_pair's_order": {"agree": 1, "disagree": 0}}, "HSE06-D3(BJ) against r²SCAN+rVV10": {"on_each_member's_sign": {"agree": 2, "disagree": 0}, "on_each_pair's_order": {"agree": 1, "disagree": 0}, "mean_difference": -0.36, "mean_absolute_difference_as_percent_of_the_mean_size": 6.7, "mean_absolute_difference_in_changes_between_members_as_percent_of_their_mean_size": 21.4}, "rev-vdW-DF2 against r²SCAN+rVV10": {"on_each_member's_sign": {"agree": 2, "disagree": 0}, "on_each_pair's_order": {"agree": 1, "disagree": 0}, "mean_difference": -0.845, "mean_absolute_difference_as_percent_of_the_mean_size": 15.7, "mean_absolute_difference_in_changes_between_members_as_percent_of_their_mean_size": 26.2}, "ωB97M-V against r²SCAN+rVV10": {"on_each_member's_sign": {"agree": 2, "disagree": 0}, "on_each_pair's_order": {"agree": 1, "disagree": 0}, "mean_difference": -0.17, "mean_absolute_difference_as_percent_of_the_mean_size": 3.2, "mean_absolute_difference_in_changes_between_members_as_percent_of_their_mean_size": 3.9}, "RPBE against r²SCAN+rVV10": {"on_each_member's_sign": {"agree": 2, "disagree": 0}, "on_each_pair's_order": {"agree": 1, "disagree": 0}, "mean_difference": -2.96, "mean_absolute_difference_as_percent_of_the_mean_size": 55.0, "mean_absolute_difference_in_changes_between_members_as_percent_of_their_mean_size": 47.6}}}, {"quantity": "the energy of the whole removal from this site, in eV", "methods_and_checks": ["A model of a step in thermal atomic layer etching. Materials and reagents are varied systematically, so this pair needn't be a known or workable etch. Each value is the energy of its equation's right side less the left, so a large positive one is a very unfavourable step. What isn't in square brackets is a gas. Each gas is the one written molecule, though some would condense or form dimers, as those of Al and Ga do strongly. Plane-wave PAW DFT, with no zero-point terms. Learned potentials proposed the structures, r²SCAN+rVV10 converged them, and any other method is a single point on those. RPBE has no dispersion term, so can put a state that dispersion binds, as it does a large adsorbed molecule, far too high. This sort of step hasn't been checked against measurements on surfaces. With two or more ligands on the atom, one search alone can miss a far lower form. "], "members": [{"member": "1", "note": "[surface] + PMe₃ → [vacancy] + AlF₃(PMe₃). In r²SCAN+rVV10 the vacancy can heal by 0.8 eV.", "r²SCAN+rVV10": 4.08, "HSE06-D3(BJ)": 3.63, "rev-vdW-DF2": 3.31, "RPBE": 2.01, "ωB97M-V": 3.99}, {"member": "2", "note": "[surface] + 2 PMe₃ → [vacancy] + AlF₃(PMe₃)₂. In r²SCAN+rVV10 the vacancy can heal by 0.8 eV.", "r²SCAN+rVV10": 3.43, "HSE06-D3(BJ)": 3.0, "rev-vdW-DF2": 2.75, "RPBE": 1.71, "ωB97M-V": 3.41}], "agreement": {"margin": 0.03, "all methods but RPBE": {"on_each_member's_sign": {"agree": 2, "disagree": 0}, "on_each_pair's_order": {"agree": 1, "disagree": 0}}, "all methods": {"on_each_member's_sign": {"agree": 2, "disagree": 0}, "on_each_pair's_order": {"agree": 1, "disagree": 0}}, "HSE06-D3(BJ) against r²SCAN+rVV10": {"on_each_member's_sign": {"agree": 2, "disagree": 0}, "on_each_pair's_order": {"agree": 1, "disagree": 0}, "mean_difference": -0.44, "mean_absolute_difference_as_percent_of_the_mean_size": 11.7, "mean_absolute_difference_in_changes_between_members_as_percent_of_their_mean_size": 3.1}, "rev-vdW-DF2 against r²SCAN+rVV10": {"on_each_member's_sign": {"agree": 2, "disagree": 0}, "on_each_pair's_order": {"agree": 1, "disagree": 0}, "mean_difference": -0.725, "mean_absolute_difference_as_percent_of_the_mean_size": 19.3, "mean_absolute_difference_in_changes_between_members_as_percent_of_their_mean_size": 13.8}, "ωB97M-V against r²SCAN+rVV10": {"on_each_member's_sign": {"agree": 2, "disagree": 0}, "on_each_pair's_order": {"agree": 1, "disagree": 0}, "mean_difference": -0.055, "mean_absolute_difference_as_percent_of_the_mean_size": 1.5, "mean_absolute_difference_in_changes_between_members_as_percent_of_their_mean_size": 10.8}, "RPBE against r²SCAN+rVV10": {"on_each_member's_sign": {"agree": 2, "disagree": 0}, "on_each_pair's_order": {"agree": 1, "disagree": 0}, "mean_difference": -1.9, "mean_absolute_difference_as_percent_of_the_mean_size": 50.5, "mean_absolute_difference_in_changes_between_members_as_percent_of_their_mean_size": 53.8}}}, {"quantity": "the energy of the whole removal from the bulk crystal, in eV", "methods_and_checks": ["A model of a step in thermal atomic layer etching. Materials and reagents are varied systematically, so this pair needn't be a known or workable etch. Each value is the energy of its equation's right side less the left, so a large positive one is a very unfavourable step. What isn't in square brackets is a gas. Each gas is the one written molecule, though some would condense or form dimers, as those of Al and Ga do strongly. Plane-wave PAW DFT, with no zero-point terms. Learned potentials proposed the structures, r²SCAN+rVV10 converged them, and any other method is a single point on those. RPBE has no dispersion term, so can put a state that dispersion binds, as it does a large adsorbed molecule, far too high. This sort of step hasn't been checked against measurements on surfaces. With two or more ligands on the atom, one search alone can miss a far lower form. "], "members": [{"member": "1", "note": "[Al's share of the crystal] + PMe₃ → AlF₃(PMe₃).", "r²SCAN+rVV10": 1.75, "HSE06-D3(BJ)": 1.47, "rev-vdW-DF2": 1.33, "RPBE": 0.5, "ωB97M-V": 1.72}, {"member": "2", "note": "[Al's share of the crystal] + 2 PMe₃ → AlF₃(PMe₃)₂.", "r²SCAN+rVV10": 1.1, "HSE06-D3(BJ)": 0.84, "rev-vdW-DF2": 0.77, "RPBE": 0.21, "ωB97M-V": 1.14}], "agreement": {"margin": 0.03, "all methods but RPBE": {"on_each_member's_sign": {"agree": 2, "disagree": 0}, "on_each_pair's_order": {"agree": 1, "disagree": 0}}, "all methods": {"on_each_member's_sign": {"agree": 2, "disagree": 0}, "on_each_pair's_order": {"agree": 1, "disagree": 0}}, "HSE06-D3(BJ) against r²SCAN+rVV10": {"on_each_member's_sign": {"agree": 2, "disagree": 0}, "on_each_pair's_order": {"agree": 1, "disagree": 0}, "mean_difference": -0.27, "mean_absolute_difference_as_percent_of_the_mean_size": 18.9, "mean_absolute_difference_in_changes_between_members_as_percent_of_their_mean_size": 3.1}, "rev-vdW-DF2 against r²SCAN+rVV10": {"on_each_member's_sign": {"agree": 2, "disagree": 0}, "on_each_pair's_order": {"agree": 1, "disagree": 0}, "mean_difference": -0.375, "mean_absolute_difference_as_percent_of_the_mean_size": 26.3, "mean_absolute_difference_in_changes_between_members_as_percent_of_their_mean_size": 13.8}, "ωB97M-V against r²SCAN+rVV10": {"on_each_member's_sign": {"agree": 2, "disagree": 0}, "on_each_pair's_order": {"agree": 1, "disagree": 0}, "mean_difference": 0.005, "mean_absolute_difference_as_percent_of_the_mean_size": 2.5, "mean_absolute_difference_in_changes_between_members_as_percent_of_their_mean_size": 10.8}, "RPBE against r²SCAN+rVV10": {"on_each_member's_sign": {"agree": 2, "disagree": 0}, "on_each_pair's_order": {"agree": 1, "disagree": 0}, "mean_difference": -1.07, "mean_absolute_difference_as_percent_of_the_mean_size": 75.1, "mean_absolute_difference_in_changes_between_members_as_percent_of_their_mean_size": 55.4}}}]}